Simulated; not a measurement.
{"material": "P2₁/c SrBiO₃(010) on Fm-3m GeTe(110)", "family": "junctions of semiconductors and insulators", "design": {"substrate": "GeTe Fm-3m", "film": "SrBiO3", "fit": 1}, "method": "One abrupt interface between two stoichiometric slabs in vacuum, at 0 K, with the film strained to the substrate. Indices are on the axes of each space group's standard setting. Each crystal was relaxed beforehand in r²SCAN+rVV10 in VASP. The learned potential PET-MAD ranked its faces and endings, and with D3 chose the arrangement, and but for magnetic metals and some other magnets set the film's thinning and inner displacements and each slab's far face, which DFT holds as they are. r²SCAN+rVV10 in our DFT code (PAW, 480 eV, dipole correction) relaxed up to 6 Å on each side of the interface, and the same atoms of each slab alone, for up to three pairs of endings. The values are those of the pair with the highest work of separation less the cost of its two cuts, which is the potential's less what the bare slabs gain in DFT. Band edges are those of the unstrained bulk crystals in HSE06, plus any spin–orbit shift from r²SCAN in VASP, lined up by the atoms' potentials in each slab's middle, and followed to the interface along any field there.", "check_against_measurements": {"summary": "The valence offsets were compared with published measurements on 103 pairs, whatever face was measured, and the conduction offsets on 40, many of them derived from measured gaps. They were 0.91 and 0.93 eV off (root mean square). Half of the valence offsets were within 0.38 eV, but 19 missed by over 1 eV, and the worst by 3.9 eV. Sorted afterwards, those with a face that is said to be made neutral by a partly filled plane, or with a warning of a field, did no better than predicting no change, and those with a gap of over 6 eV were about 1.2 eV off. The work and the dipole are unchecked. About a fifth of the library was added after this comparison: most of its magnets, ordered alloys and semimetals, every crystal of over 24 atoms, and those with Pr, Nd or a noble gas.", "properties": {"valence offset": {"bar": "missed, with a mean error in a change of 0.92 eV, against a bar of 0.35 and 1.76 for predicting no change", "least_change_taken_as_resolved": "0.95 eV"}, "conduction offset": {"bar": "missed, with a mean error in a change of 0.70 eV, against a bar of 0.35 and 1.42 for predicting no change", "least_change_taken_as_resolved": "0.95 eV"}}}, "known_limit": "Our DFT code often warns that a k-mesh, which is shifted off Γ, lacks the crystal's symmetry. For 107 bulk crystals with that warning, the HSE06 gaps were within 0.1 eV of VASP's. Its effect on the slabs is untested.", "warnings": ["Spin–orbit coupling may close or invert GeTe's gap, which these edges don't allow for, so they may be out by a few tenths of an eV.", "Spin–orbit coupling may close or invert SrBiO₃'s gap, which these edges don't allow for, so they may be out by a few tenths of an eV.", "Nothing tests how far the two crystals would react in time, or whether this interface could be grown. Other faces, endings or oxygen contents can give very different values."], "caution": "Some of these results are doubtful; see the notes after them.", "substrate": {"formula": "GeTe", "space_group": "Fm-3m", "lattice_lengths_A": [5.945, 5.945, 5.945], "face": "(110)", "cells_in_the_ending": 1, "outer_planes_before_relaxing": "GeTe, GeTe at 2.1 Å", "on_the_relaxed_bare_face": "each element's outermost atom lies at a depth of 0.0 Å for Te and 0.3 Å for Ge", "hse06_gap_eV": 0.28, "r2scan_rvv10_gap_without_spin_orbit_coupling_eV": 0.12, "spin_orbit_coupling_included": true, "bare_ionisation_energy_eV": 4.58, "bare_electron_affinity_eV": 4.3}, "film": {"formula": "SrBiO3", "space_group": "P2_1/c", "lattice_lengths_A": [5.937, 6.121, 10.35], "face": "(010)", "cells_in_the_ending": 1, "outer_planes_before_relaxing": "O₂, SrO at 1.0 Å, Bi₂O at 1.4 Å, Sr at 1.6 Å", "on_the_relaxed_bare_face": "each element's outermost atom lies at a depth of 0.0 Å for O, 0.7 Å for Sr and 0.8 Å for Bi", "note": "The lattice lengths are the unstrained crystal's, and the bare levels the strained film's.", "hse06_gap_eV": 1.09, "r2scan_rvv10_gap_without_spin_orbit_coupling_eV": 0.68, "spin_orbit_coupling_included": true, "bare_ionisation_energy_eV": 5.28, "bare_electron_affinity_eV": 4.19}, "fit": "1 cell of SrBiO₃(010) on 2 of GeTe(110), with [100] along [001], in 50.0 Å² and 124 atoms; the film is strained by +0.1% and −0.8% in the plane and +0.3% along its normal", "values": {"valence_offset_eV": -0.88, "conduction_offset_eV": -0.07, "work_of_separation_J_per_m2": 1.47, "shortest_distance_across_A": 1.75, "interface_dipole_eV": -0.18, "alignment": "between types I and II, as the two conduction edges are nearly level"}, "standard_errors": {"valence_offset_eV": 0.2, "conduction_offset_eV": 0.2, "interface_dipole_eV": 0.2}, "definitions": {"valence_offset_eV": "The film's valence edge less the substrate's.", "conduction_offset_eV": "The film's conduction edge less the substrate's.", "work_of_separation_J_per_m2": "The energy to part the interface into two relaxed slabs, with the film still strained.", "shortest_distance_across_A": "The shortest distance between an atom of the substrate and one of the film.", "interface_dipole_eV": "How far joining raises the film's levels against the substrate's, from where a common vacuum level puts them.", "standard_errors": "Rough allowances for tied endings, a field in a slab, charge in r²SCAN's bands or a semimetal's gap on the k-mesh. They aren't statistical, and leave out the method's own error."}, "search": ["the learned potential PET-MAD, with D3's dispersion, relaxed 32 placings of 2 pairs of endings, and has a work of separation of 1.55 J/m² for this one", "GeTe ends, before relaxing and in one cell of its face, in GeTe, GeTe at 2.1 Å", "SrBiO₃ ends, before relaxing and in one cell of its face, in O₂, SrO at 1.0 Å, Bi₂O at 1.4 Å, Sr at 1.6 Å"], "other_endings": ["in the same DFT with SrBiO₃ ending in O, O at 0.6 Å, SrO at 1.6 Å, Bi₂O at 2.0 Å (the cut goes through a plane of O₂, and leaves it partly filled, with O), which ranks 0.27 J/m² behind: valence offset −1.55 eV, conduction offset −0.74 eV, dipole −0.79 eV and work of separation 1.22 J/m², with a bare ionisation energy of 5.34 eV for SrBiO₃ and O–Ge nearest across (its joined cell's furthest atom, of O, moved 0.95 Å; less sure, for charge in r²SCAN's own bands)"], "bonding": "shortest distance across 1.75 Å (O–Ge, the film's atom first); contacts within 1.17 times their covalent radii and 0.7 Å of both atoms' shortest: O–Ge 4.0 per nm² at 1.75–1.77 Å, Sr–Te 2.0 per nm² at 3.84 Å", "structure": {"cell_A": [[0.0, 5.945, 0.0], [-8.407, 0.0, 0.0], [0.0, 0.0, 60.48]], "symbols": "Ge Te Ge Te Ge Te Ge Te Ge Te Ge Te Ge Te Ge Te Ge Te Ge Te Ge Te Ge Te Ge Te Ge Te Ge Te Ge Te Ge Te Ge Te Ge Te Ge Te Ge Te Ge Te O O Sr O Bi Bi O Sr O O O O Sr O Bi Bi O Sr O O O O Sr O Bi Bi O Sr O O O O Sr O Bi Bi O Sr O O O O Sr O Bi Bi O Sr O O O O Sr O Bi Bi O Sr O O O O Sr O Bi Bi O Sr O O O O Sr O Bi Bi O Sr O O", "substrate_atoms": 44, "positions_from_the_learned_potential_A": [[-4.2, 0.17, 7.32], [-4.2, 2.89, 7.03], [-2.1, 3.04, 8.91], [-2.1, 5.88, 9.16], [-4.2, 0.19, 11.44], [-4.2, 2.92, 11.36], [-2.1, 2.97, 13.39], [-2.1, 0.0, 13.39], [-4.2, 0.0, 15.49], [-4.2, 2.97, 15.49], [-2.1, 2.97, 17.6], [-2.1, 0.0, 17.6], [-4.2, 0.0, 19.7], [-4.2, 2.97, 19.7], [-2.1, 2.97, 21.8], [-2.1, 0.0, 21.8], [-4.1, 0.16, 24.01], [-4.21, 2.95, 23.8], [-2.08, 3.12, 26.15], [-2.04, 0.03, 25.93], [-3.55, 0.21, 28.28], [-4.24, 3.08, 28.06], [-8.4, 0.17, 7.32], [-8.4, 2.89, 7.03], [-6.3, 3.04, 8.91], [-6.3, 5.88, 9.16], [-8.41, 0.19, 11.44], [-0.0, 2.92, 11.36], [-6.31, 2.97, 13.39], [-6.31, 0.0, 13.39], [0.0, 0.0, 15.49], [0.0, 2.97, 15.49], [-6.31, 2.97, 17.6], [-6.31, 0.0, 17.6], [0.0, 0.0, 19.7], [0.0, 2.97, 19.7], [-6.31, 2.97, 21.8], [-6.31, 0.0, 21.8], [-8.24, 0.16, 24.01], [-0.01, 2.95, 23.81], [-6.3, 3.16, 26.18], [-6.25, 0.05, 25.98], [-8.03, 0.21, 28.33], [-0.04, 3.09, 28.04], [-2.91, 3.18, 53.45], [-6.82, 3.0, 53.37], [-0.69, 4.0, 52.79], [-5.0, 0.62, 52.81], [-6.93, 1.24, 52.39], [-2.84, 1.29, 52.7], [-0.61, 1.53, 52.31], [-4.86, 4.15, 52.39], [-7.32, 5.29, 51.53], [-2.22, 5.04, 51.14], [-6.6, 1.97, 50.51], [-3.13, 2.07, 50.68], [-0.75, 0.85, 49.82], [-4.78, 4.47, 49.8], [-2.77, 3.91, 49.52], [-6.99, 3.93, 49.47], [-0.78, 3.27, 49.19], [-4.82, 0.98, 49.17], [-2.37, 5.66, 48.32], [-7.5, 5.81, 48.19], [-3.29, 2.83, 47.74], [-6.57, 2.68, 47.61], [-0.7, 4.02, 46.74], [-5.01, 0.36, 46.69], [-7.01, 0.97, 46.43], [-2.81, 0.97, 46.43], [-0.6, 1.58, 46.17], [-4.91, 3.87, 46.13], [-7.45, 5.2, 45.25], [-2.32, 5.05, 45.12], [-6.53, 2.08, 44.67], [-3.25, 2.23, 44.54], [-0.71, 0.9, 43.67], [-4.8, 4.56, 43.63], [-2.81, 3.94, 43.36], [-7.01, 3.95, 43.36], [-0.81, 3.33, 43.1], [-4.9, 1.05, 43.06], [-2.37, 5.66, 42.19], [-7.5, 5.81, 42.05], [-3.29, 2.83, 41.61], [-6.57, 2.68, 41.48], [-0.7, 4.02, 40.6], [-5.01, 0.36, 40.56], [-7.01, 0.97, 40.3], [-2.81, 0.97, 40.3], [-0.6, 1.58, 40.03], [-4.91, 3.87, 39.99], [-7.45, 5.2, 39.12], [-2.32, 5.05, 38.99], [-6.53, 2.08, 38.54], [-3.25, 2.23, 38.41], [-0.71, 0.9, 37.54], [-4.8, 4.56, 37.49], [-2.81, 3.94, 37.23], [-7.01, 3.95, 37.23], [-0.81, 3.33, 36.97], [-4.9, 1.05, 36.92], [-2.37, 5.66, 36.05], [-7.5, 5.81, 35.92], [-3.29, 2.83, 35.47], [-6.57, 2.68, 35.34], [-0.72, 3.99, 34.32], [-5.03, 0.38, 34.37], [-7.02, 0.99, 34.19], [-2.82, 0.97, 34.21], [-0.62, 1.48, 34.0], [-4.9, 3.87, 33.87], [-7.41, 5.26, 32.88], [-2.42, 5.18, 32.82], [-6.52, 2.21, 32.49], [-3.27, 2.22, 32.33], [-0.8, 0.94, 31.5], [-4.9, 4.55, 31.5], [-2.75, 3.92, 31.12], [-7.04, 3.93, 31.15], [-0.67, 3.36, 31.67], [-4.97, 0.92, 31.12], [-2.57, 0.35, 29.73], [-7.28, 0.27, 29.93]], "relaxed_positions_A": [[-4.2, 0.17, 7.32], [-4.2, 2.89, 7.03], [-2.1, 3.04, 8.91], [-2.1, 5.88, 9.16], [-4.2, 0.19, 11.44], [-4.2, 2.92, 11.36], [-2.1, 2.97, 13.39], [-2.1, 0.0, 13.39], [-4.2, 0.0, 15.49], [-4.2, 2.97, 15.49], [-2.1, 2.97, 17.6], [-2.1, 0.0, 17.6], [-4.2, 0.0, 19.7], [-4.2, 2.97, 19.7], [-2.1, 2.97, 21.8], [-2.1, 0.0, 21.8], [-4.08, 0.14, 23.97], [-4.23, 2.96, 23.82], [-2.08, 3.15, 26.18], [-2.03, 0.09, 25.93], [-3.53, 0.23, 28.27], [-4.28, 3.14, 28.1], [-8.4, 0.17, 7.32], [-8.4, 2.89, 7.03], [-6.3, 3.04, 8.91], [-6.3, 5.88, 9.16], [-8.41, 0.19, 11.44], [-0.0, 2.92, 11.36], [-6.31, 2.97, 13.39], [-6.31, 0.0, 13.39], [0.0, 0.0, 15.49], [0.0, 2.97, 15.49], [-6.31, 2.97, 17.6], [-6.31, 0.0, 17.6], [0.0, 0.0, 19.7], [0.0, 2.97, 19.7], [-6.31, 2.97, 21.8], [-6.31, 0.0, 21.8], [-8.2, 0.16, 23.98], [-0.02, 2.98, 23.83], [-6.32, 3.18, 26.21], [-6.24, 0.11, 26.0], [-8.01, 0.22, 28.33], [-0.06, 3.14, 28.07], [-2.88, 3.18, 53.48], [-6.8, 3.0, 53.4], [-0.67, 4.01, 52.81], [-4.98, 0.62, 52.84], [-6.91, 1.24, 52.41], [-2.82, 1.29, 52.73], [-0.58, 1.53, 52.34], [-4.84, 4.15, 52.41], [-7.3, 5.3, 51.56], [-2.2, 5.05, 51.17], [-6.58, 1.98, 50.53], [-3.1, 2.07, 50.71], [-0.73, 0.86, 49.85], [-4.76, 4.47, 49.82], [-2.74, 3.92, 49.54], [-6.97, 3.93, 49.5], [-0.76, 3.27, 49.22], [-4.79, 0.98, 49.2], [-2.35, 5.66, 48.35], [-7.47, 5.81, 48.22], [-3.27, 2.84, 47.77], [-6.55, 2.69, 47.64], [-0.67, 4.02, 46.77], [-4.99, 0.36, 46.72], [-6.99, 0.98, 46.46], [-2.78, 0.97, 46.46], [-0.58, 1.59, 46.19], [-4.89, 3.87, 46.15], [-7.43, 5.21, 45.28], [-2.3, 5.06, 45.15], [-6.51, 2.09, 44.7], [-3.23, 2.23, 44.57], [-0.69, 0.9, 43.7], [-4.78, 4.56, 43.66], [-2.79, 3.95, 43.39], [-6.99, 3.95, 43.39], [-0.79, 3.33, 43.13], [-4.88, 1.05, 43.08], [-2.35, 5.66, 42.21], [-7.47, 5.81, 42.08], [-3.27, 2.84, 41.63], [-6.55, 2.69, 41.5], [-0.67, 4.02, 40.63], [-4.99, 0.36, 40.58], [-6.99, 0.98, 40.32], [-2.78, 0.97, 40.32], [-0.58, 1.59, 40.06], [-4.89, 3.87, 40.02], [-7.43, 5.21, 39.14], [-2.3, 5.06, 39.01], [-6.51, 2.09, 38.56], [-3.23, 2.23, 38.43], [-0.69, 0.9, 37.56], [-4.78, 4.56, 37.52], [-2.79, 3.95, 37.26], [-6.99, 3.95, 37.26], [-0.79, 3.33, 36.99], [-4.88, 1.05, 36.95], [-2.35, 5.66, 36.08], [-7.47, 5.81, 35.94], [-3.27, 2.84, 35.5], [-6.55, 2.69, 35.37], [-0.7, 3.99, 34.32], [-5.01, 0.37, 34.39], [-7.0, 0.99, 34.22], [-2.8, 0.98, 34.23], [-0.59, 1.49, 34.01], [-4.87, 3.87, 33.89], [-7.39, 5.27, 32.88], [-2.41, 5.19, 32.83], [-6.5, 2.22, 32.52], [-3.25, 2.22, 32.36], [-0.78, 0.93, 31.53], [-4.88, 4.53, 31.52], [-2.73, 3.91, 31.14], [-7.02, 3.93, 31.17], [-0.65, 3.36, 31.7], [-4.95, 0.91, 31.16], [-2.59, 0.36, 29.75], [-7.26, 0.26, 29.93]], "largest_force_eV_per_A": 0.059}, "notes_on_the_results": {"warnings": ["In r²SCAN's narrower gaps the two crystals' bands overlap, so charge that passes between them may make the offsets too small."]}, "run_times": ["structure search with the learned potential PET-MAD and D3 (124 atoms): 448 s on 16 vCPUs (AMD EPYC).", "r²SCAN+rVV10 potentials and edges of a bulk crystal in our DFT code, 2 runs (2 to 20 atoms): 3 to 9 s each on 16 vCPUs (AMD EPYC).", "HSE06 band edges of a bulk crystal in our DFT code (2 atoms): 5 s on 16 vCPUs (AMD EPYC).", "HSE06 band edges of a bulk crystal in our DFT code (20 atoms): 9 s on 60 vCPUs (AMD EPYC).", "r²SCAN+rVV10 relaxation of a slab in our DFT code, 5 runs (44 to 124 atoms): 55 to 410 s each on 16 vCPUs (AMD EPYC).", "r²SCAN+rVV10 single point of a slab in our DFT code, 5 runs (44 to 124 atoms): 50 to 301 s each on 16 vCPUs (AMD EPYC, Intel Xeon)."]}